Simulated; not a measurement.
{"formula": "SrCaZnAs2", "space_group": "Cmc2_1", "property": "band gap", "method": {"name": "HSE06, without phonons or spin–orbit coupling, but for the values that name the coupling", "program": "dft", "known_error": "In our tests on 150 semiconductors to which it gave 1 to 4 eV, HSE06 missed the measured gap by 0.3 eV on average, and was up to about 1 eV too narrow in ionic ones."}, "notes": ["In our tests on 16 gaps under 4 eV, HSE06 with the coupling was 0.2 eV narrower than measured on average, and it can be 1 eV narrower in an ionic crystal.", "Coordinates of k are in the reciprocal axes of the conventional cell."], "values": {"band_gap_eV": 1.32, "gap_type": "indirect", "valence_top_at": "Γ", "conduction_bottom_at": "zone-boundary point k = (0, 1, 0)", "least_direct_gap_eV": 1.46, "least_direct_gap_at": "Γ", "band_gap_with_spin_orbit_eV": 1.23}, "structure": {"cell": {"a": 4.261, "b": 16.57, "c": 6.993}, "sites": [["Sr", "4a", 0, 0.2024, 0], ["Ca", "4a", 0, 0.025, 0.3083], ["Zn", "4a", 0, 0.408, 0.1511], ["As", "4a", 0, 0.1641, 0.5573], ["As", "4a", 0, 0.44, 0.5195]], "relaxed_in": "r²SCAN+rVV10", "starting_structure": "a guess, made by putting other elements into another crystal's structure, and relaxing or resizing it with learned potentials"}, "ground_state": {"method": "r²SCAN+rVV10", "program": "dft", "energy_above_hull_meV_per_atom": 0, "band_gap_eV": 1.04, "magnetic_order": "none"}, "notes_on_the_results": {"notes": ["The gap with spin–orbit coupling is HSE06's, less the 0.09 eV that the coupling takes from the gap in r²SCAN on this structure."]}, "run_times": {"this_property": ["HSE06 single point with band energies (10 atoms, 80 k-points, bands at 2 k-points): 47 s on 16 vCPUs (AMD EPYC).", "r²SCAN single point, 2 runs (10 atoms): 14 s (48 k-points) and 22 s (162 k-points) on 4 vCPUs (AMD EPYC).", "r²SCAN single point with band energies, 2 runs (10 atoms, 48 k-points): 11 s (bands at 8 k-points) and 29 s (bands at 67 k-points) on 4 vCPUs (AMD EPYC).", "r²SCAN+SOC single point with band energies (10 atoms, 48 k-points, with a search for the band edges over many further k-points): 53 s on 16 vCPUs (AMD EPYC).", "Together these used 32 vCPU-minutes.", "Of these, the runs added for a study of the band edges with spin–orbit coupling (methods run: r²SCAN, r²SCAN+SOC) used 19 vCPU-minutes.", "A calculation may also rest on runs that weren't added for it."]}}